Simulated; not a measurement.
{"formula": "CsHf2Cl9", "space_group": "P2/c", "property": "Bader charges", "method": {"name": "r²SCAN+rVV10, with Bader's analysis of the density", "program": "our DFT code", "known_error": "In our tests on over 100 crystals, our DFT code's and VASP's mean charges of an element differed by 0.01 e in the median, and by about 0.3 e at most, in perchlorates, where our DFT code's match a calculation with all the electrons."}, "notes": ["Sites are numbered by element in the order of the structure's list, and are given only where an element's atoms differ by 0.05 e or more.", "A Bader charge is not an oxidation state: in a salt it's usually smaller, and in an alloy it also counts how the atoms share the space.", "Our own script averages the atoms' charges, and gives any maximum of the density on a bond between two like atoms of a non-metal or metalloid to those atoms.", "The values leave out spin–orbit coupling.", "The remaining notes are on the crystal's structure and ground state.", "The gap of a halide in r²SCAN+rVV10 is typically 25 to 35% too narrow, by our tests."], "values": {"mean_charges_e": {"Cs": 0.89, "Hf": 2.46, "Cl": -0.65}, "charges_of_unlike_sites_e": {"Cl1": -0.66, "Cl2": -0.64, "Cl3": -0.64, "Cl4": -0.61, "Cl5": -0.68}, "mean_basin_volumes_Å3": {"Cs": 37.0, "Hf": 11.6, "Cl": 31.0}}, "structure": {"cell": {"a": 9.446, "b": 6.281, "c": 12.403, "beta": 112.41}, "sites": [["Cs", "2e", 0, 0.0949, 0.25], ["Hf", "4g", 0.3244, 0.2523, 0.6291], ["Cl", "2f", 0.5, 0.4511, 0.25], ["Cl", "4g", 0.109, 0.4027, 0.6532], ["Cl", "4g", 0.2062, 0.0765, 0.0538], ["Cl", "4g", 0.2979, 0.4102, 0.4521], ["Cl", "4g", 0.4114, 0.0967, 0.8401]], "relaxed_in": "r²SCAN+rVV10", "starting_structure": "a guess, made by putting other elements into another crystal's structure, and relaxing or resizing it with learned potentials"}, "ground_state": {"method": "r²SCAN+rVV10", "program": "our DFT code", "energy_above_hull_meV_per_atom": 0, "magnetic_order": "none"}, "run_times": {"this_property": ["Our DFT code, r²SCAN+rVV10 single point with Bader charges (24 atoms, 60 k-points): 36 s on 16 vCPUs (Intel Xeon)."]}}